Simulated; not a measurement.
{"material": "Fd-3m Co₃O₄(110) on R-3m SrCN₂(01-12)", "family": "junctions of semiconductors and insulators", "design": {"substrate": "SrCN2", "film": "Co3O4", "fit": 1}, "method": "One abrupt interface between two stoichiometric slabs in vacuum, at 0 K, with the film strained to the substrate. Indices are on the axes of each space group's standard setting. Each crystal was relaxed beforehand in r²SCAN+rVV10 in VASP. The learned potential PET-MAD ranked its faces and endings, and with D3 chose the arrangement, and but for magnetic metals and some other magnets set the film's thinning and inner displacements and each slab's far face, which DFT holds as they are. r²SCAN+rVV10 in our DFT code (PAW, 480 eV, dipole correction) relaxed up to 6 Å on each side of the interface, and the same atoms of each slab alone, for up to three pairs of endings. The values are those of the pair with the highest work of separation less the cost of its two cuts, which is the potential's less what the bare slabs gain in DFT. Band edges are those of the unstrained bulk crystals in HSE06, plus any spin–orbit shift from r²SCAN in VASP, lined up by the atoms' potentials in each slab's middle, and followed to the interface along any field there.", "check_against_measurements": {"summary": "The valence offsets were compared with published measurements on 103 pairs, whatever face was measured, and the conduction offsets on 40, many of them derived from measured gaps. They were 0.91 and 0.93 eV off (root mean square). Half of the valence offsets were within 0.38 eV, but 19 missed by over 1 eV, and the worst by 3.9 eV. Sorted afterwards, those with a face that is said to be made neutral by a partly filled plane, or with a warning of a field, did no better than predicting no change, and those with a gap of over 6 eV were about 1.2 eV off. The work and the dipole are unchecked. About a fifth of the library was added after this comparison: most of its magnets, ordered alloys and semimetals, every crystal of over 24 atoms, and those with Pr, Nd or a noble gas.", "properties": {"valence offset": {"bar": "missed, with a mean error in a change of 0.92 eV, against a bar of 0.35 and 1.76 for predicting no change", "least_change_taken_as_resolved": "0.95 eV"}, "conduction offset": {"bar": "missed, with a mean error in a change of 0.70 eV, against a bar of 0.35 and 1.42 for predicting no change", "least_change_taken_as_resolved": "0.95 eV"}}}, "known_limit": "Our DFT code often warns that a k-mesh, which is shifted off Γ, lacks the crystal's symmetry. For 107 bulk crystals with that warning, the HSE06 gaps were within 0.1 eV of VASP's. Its effect on the slabs is untested.", "warnings": ["HSE06 can miss a magnet's gap by over 1 eV. It makes those of iron(III)'s and chromium(III)'s oxides too wide, and those of manganese(II)'s compounds too narrow.", "Nothing tests how far the two crystals would react in time, or whether this interface could be grown. Other faces, endings or oxygen contents can give very different values."], "caution": "Some of these results are doubtful; see the notes after them.", "substrate": {"formula": "SrCN2", "space_group": "R-3m", "lattice_lengths_A": [3.952, 3.952, 15.122], "face": "(01-12)", "cells_in_the_ending": 1, "outer_planes_before_relaxing": "N, SrC at 0.5 Å, N at 1.0 Å", "on_the_relaxed_bare_face": "each element's outermost atom lies at a depth of 0.0 Å for N, 0.4 Å for C and 0.4 Å for Sr", "hse06_gap_eV": 4.41, "r2scan_rvv10_gap_without_spin_orbit_coupling_eV": 3.46, "spin_orbit_coupling_included": true, "bare_ionisation_energy_eV": 5.08, "bare_electron_affinity_eV": 0.68}, "film": {"formula": "Co3O4", "space_group": "Fd-3m", "lattice_lengths_A": [8.024, 8.024, 8.024], "face": "(110)", "cells_in_the_ending": 1, "outer_planes_before_relaxing": "CoO₂, Co₄O₄ at 1.6 Å, Co₂O₄ at 3.0 Å (the cut goes through a plane of Co₂O₄, and leaves it partly filled, with CoO₂)", "on_the_relaxed_bare_face": "each element's outermost atom lies at a depth of 0.0 Å for O and 0.2 Å for Co", "space_group_note": "The group is that without the spins. The cell was relaxed in a magnetic order of lower symmetry.", "note": "The lattice lengths are the unstrained crystal's, and the bare levels the strained film's.", "hse06_gap_eV": 3.2, "r2scan_rvv10_gap_without_spin_orbit_coupling_eV": 1.04, "spin_orbit_coupling_included": false, "bare_ionisation_energy_eV": 7.01, "bare_electron_affinity_eV": 3.81}, "fit": "1 cell of Co₃O₄(110) on 2 of SrCN₂(01-12), with [1-10] along [01-1-1], in 43.7 Å² and 160 atoms; the film is strained by −1.5% and −2.5% in the plane and +2.2% along its normal", "values": {"valence_offset_eV": -0.49, "conduction_offset_eV": -1.7, "work_of_separation_J_per_m2": 1.19, "shortest_distance_across_A": 1.91, "interface_dipole_eV": 1.43, "alignment": "staggered (type II), with the lower conduction edge in Co₃O₄ and the higher valence edge in SrCN₂"}, "standard_errors": {}, "definitions": {"valence_offset_eV": "The film's valence edge less the substrate's.", "conduction_offset_eV": "The film's conduction edge less the substrate's.", "work_of_separation_J_per_m2": "The energy to part the interface into two relaxed slabs, with the film still strained.", "shortest_distance_across_A": "The shortest distance between an atom of the substrate and one of the film.", "interface_dipole_eV": "How far joining raises the film's levels against the substrate's, from where a common vacuum level puts them."}, "search": ["the learned potential PET-MAD, with D3's dispersion, relaxed 32 placings, and has a work of separation of 1.19 J/m² for this one", "SrCN₂ ends, before relaxing and in one cell of its face, in N, SrC at 0.5 Å, N at 1.0 Å", "Co₃O₄ ends, before relaxing and in one cell of its face, in CoO₂, Co₄O₄ at 1.6 Å, Co₂O₄ at 3.0 Å (the cut goes through a plane of Co₂O₄, and leaves it partly filled, with CoO₂)", "the potential has no spin, and was given Ni in place of Co", "in the search, magnetic Co₃O₄ kept its bulk's structure throughout"], "other_endings": [], "bonding": "shortest distance across 1.91 Å (Co–N, the film's atom first); contacts within 1.17 times their covalent radii and 0.7 Å of both atoms' shortest: Co–N 2.3 per nm² at 1.91 Å, O–Sr 4.6 per nm² at 2.49–2.53 Å", "magnetism": ["bulk Co₃O₄ is antiferromagnetic, with 2.5 µB on Co, which came lowest from 2 collinear starts in VASP's r²SCAN before it was relaxed, by 16 meV for each magnetic atom; longer and non-collinear orders weren't tried, and the real crystal's may differ", "in our DFT code's spheres, which differ from VASP's, its magnetic atoms nearest the interface have 2.3 to 2.4 µB on Co, against 2.2 to 2.3 µB on Co at the bare face; inside the slab they have 2.3 µB on Co", "Co₃O₄'s cells are counted as magnetic ones, and its slab's moments needn't cancel", "with spins started as in the bulk, the joined cell has 4.0 µB, and its parts 4.0"], "moments_of_the_structures_atoms_bohr_magnetons": [0.0, 0.0, -0.0, 0.0, 0.0, 0.0, -0.0, -0.0, 0.0, -0.0, 0.0, 0.0, -0.0, -0.0, 0.0, -0.0, 0.0, 0.0, -0.0, 0.0, 0.01, 0.0, 0.0, 0.01, 0.0, -0.0, -0.0, -0.0, -0.0, 0.0, -0.0, -0.0, -0.0, -0.0, -0.0, 0.0, 0.0, 0.0, 0.0, 0.0, 0.0, 0.0, -0.0, 0.0, 0.0, 0.0, -0.0, 0.0, -0.06, 0.07, 0.05, 2.59, -2.29, 0.42, 0.42, -0.04, 0.21, -0.04, 0.21, 0.02, 0.02, 0.04, -0.0, 0.07, -0.05, 2.29, -2.29, 0.01, 0.01, -0.05, 0.05, -0.05, 0.05, -0.04, 0.05, 0.0, 0.01, 0.05, -0.04, 2.29, -2.29, 0.0, 0.0, -0.05, 0.05, -0.05, 0.05, -0.05, 0.05, 0.0, -0.0, 0.05, -0.05, 2.29, -2.29, 0.0, 0.0, -0.05, 0.05, -0.05, 0.05, -0.05, 0.05, -0.0, 0.0, 0.05, -0.05, 2.29, -2.29, 0.0, 0.0, -0.05, 0.05, -0.05, 0.05, -0.05, 0.05, -0.0, 0.0, 0.05, -0.05, 2.29, -2.29, -0.0, -0.0, -0.05, 0.05, -0.05, 0.05, -0.05, 0.05, -0.0, 0.0, 0.04, -0.04, 2.31, -2.29, 0.0, -0.0, -0.05, 0.05, -0.05, 0.05, -0.06, 0.06, -0.0, 0.08, 0.06, -0.08, 2.39, -2.33, -0.09, -0.11, 0.05, 0.06, -0.09, 0.24, 0.01, 1.56, 0.06], "structure": {"cell_A": [[0.0, 5.533, 0.0], [-7.904, 0.0, 0.0], [0.0, 0.0, 56.0]], "symbols": "N Sr C N N Sr C N N Sr C N N Sr C N N Sr C N N Sr C N N Sr C N N Sr C N N Sr C N N Sr C N N Sr C N N Sr C N O Co O Co Co Co Co O O O O O O Co Co O O Co Co Co Co O O O O O O Co Co O O Co Co Co Co O O O O O O Co Co O O Co Co Co Co O O O O O O Co Co O O Co Co Co Co O O O O O O Co Co O O Co Co Co Co O O O O O O Co Co O O Co Co Co Co O O O O O O Co Co O O Co Co Co Co O O O O O Co O", "substrate_atoms": 48, "positions_from_the_learned_potential_A": [[-7.9, 2.3, 7.24], [-1.97, 3.84, 7.64], [-3.95, 1.14, 7.6], [-3.95, 5.49, 7.98], [-1.98, 3.76, 10.2], [-3.95, 5.4, 10.64], [-1.98, 2.62, 10.68], [-1.98, 1.5, 11.16], [-0.0, 5.19, 13.27], [-1.98, 1.3, 13.78], [-3.95, 4.07, 13.78], [-3.95, 2.94, 14.29], [-1.98, 1.07, 16.39], [-3.95, 2.71, 16.9], [-1.98, 5.48, 16.9], [-1.98, 4.35, 17.41], [-7.9, 2.52, 19.5], [-1.99, 4.12, 20.03], [-3.94, 1.37, 20.01], [-3.9, 0.25, 20.51], [-2.0, 4.06, 22.78], [-4.06, 0.2, 23.17], [-2.01, 2.94, 23.26], [-2.03, 1.76, 23.64], [-3.95, 2.3, 7.24], [-5.93, 3.84, 7.64], [-7.9, 1.14, 7.6], [-7.9, 5.49, 7.98], [-5.93, 3.76, 10.2], [-7.9, 5.4, 10.64], [-5.93, 2.62, 10.68], [-5.93, 1.5, 11.16], [-3.95, 5.19, 13.27], [-5.93, 1.3, 13.78], [0.0, 4.07, 13.78], [-7.9, 2.94, 14.29], [-5.93, 1.07, 16.39], [0.0, 2.71, 16.9], [-5.93, 5.48, 16.9], [-5.93, 4.35, 17.41], [-3.97, 2.49, 19.51], [-5.93, 4.16, 20.03], [-0.03, 1.38, 19.94], [-0.07, 0.24, 20.39], [-5.96, 4.2, 22.67], [-7.86, 0.24, 23.02], [-5.94, 2.97, 22.76], [-5.92, 1.76, 22.78], [-4.02, 3.85, 48.76], [-5.89, 3.85, 48.61], [-7.77, 3.85, 48.46], [-2.93, 3.85, 47.16], [-4.91, 1.08, 47.16], [-7.87, 2.46, 47.16], [-7.87, 5.23, 47.16], [-6.0, 5.09, 47.16], [-1.84, 5.37, 47.16], [-6.0, 2.61, 47.16], [-1.84, 2.32, 47.16], [-7.77, 3.85, 45.86], [-0.07, 1.08, 45.86], [-1.94, 1.08, 45.71], [-5.89, 3.85, 45.71], [-4.02, 3.85, 45.56], [-3.82, 1.08, 45.56], [-6.88, 1.08, 44.26], [-0.95, 3.85, 44.26], [-3.92, 5.23, 44.26], [-3.92, 2.46, 44.26], [-2.04, 2.32, 44.26], [-5.79, 2.61, 44.26], [-2.04, 5.37, 44.26], [-5.79, 5.09, 44.26], [-3.82, 1.08, 42.96], [-4.02, 3.85, 42.96], [-5.89, 3.85, 42.81], [-1.94, 1.08, 42.81], [-0.07, 1.08, 42.66], [-7.77, 3.85, 42.66], [-2.93, 3.85, 41.36], [-4.91, 1.08, 41.36], [-7.87, 2.46, 41.36], [-7.87, 5.23, 41.36], [-6.0, 5.09, 41.36], [-1.84, 5.37, 41.36], [-6.0, 2.61, 41.36], [-1.84, 2.32, 41.36], [-7.77, 3.85, 40.06], [-0.07, 1.08, 40.06], [-1.94, 1.08, 39.91], [-5.89, 3.85, 39.91], [-4.02, 3.85, 39.76], [-3.82, 1.08, 39.76], [-6.88, 1.08, 38.46], [-0.95, 3.85, 38.46], [-3.92, 5.23, 38.46], [-3.92, 2.46, 38.46], [-2.04, 2.32, 38.46], [-5.79, 2.61, 38.46], [-2.04, 5.37, 38.46], [-5.79, 5.09, 38.46], [-3.82, 1.08, 37.16], [-4.02, 3.85, 37.16], [-5.89, 3.85, 37.01], [-1.94, 1.08, 37.01], [-0.07, 1.08, 36.86], [-7.77, 3.85, 36.86], [-2.93, 3.85, 35.56], [-4.91, 1.08, 35.56], [-7.87, 2.46, 35.56], [-7.87, 5.23, 35.56], [-6.0, 5.09, 35.56], [-1.84, 5.37, 35.56], [-6.0, 2.61, 35.56], [-1.84, 2.32, 35.56], [-7.77, 3.85, 34.26], [-0.07, 1.08, 34.26], [-1.94, 1.08, 34.11], [-5.89, 3.85, 34.11], [-4.02, 3.85, 33.97], [-3.82, 1.08, 33.97], [-6.88, 1.08, 32.67], [-0.95, 3.85, 32.67], [-3.92, 5.23, 32.67], [-3.92, 2.46, 32.67], [-2.04, 2.32, 32.67], [-5.79, 2.61, 32.67], [-2.04, 5.37, 32.67], [-5.79, 5.09, 32.67], [-3.82, 1.08, 31.37], [-4.02, 3.85, 31.37], [-5.89, 3.85, 31.22], [-1.94, 1.08, 31.22], [-0.07, 1.08, 31.07], [-7.77, 3.85, 31.07], [-2.93, 3.85, 29.77], [-4.91, 1.08, 29.77], [-7.87, 2.46, 29.77], [-7.87, 5.23, 29.77], [-6.0, 5.09, 29.77], [-1.84, 5.37, 29.77], [-6.0, 2.61, 29.77], [-1.84, 2.32, 29.77], [-7.77, 3.85, 28.47], [-0.07, 1.08, 28.47], [-1.94, 1.08, 28.32], [-5.89, 3.85, 28.32], [-4.02, 3.85, 28.17], [-3.82, 1.08, 28.17], [-6.88, 1.08, 26.87], [-0.95, 3.85, 26.87], [-3.92, 5.23, 26.87], [-3.92, 2.46, 26.87], [-2.04, 2.32, 26.87], [-5.79, 2.61, 26.87], [-2.04, 5.37, 26.87], [-5.79, 5.09, 26.87], [-3.82, 1.08, 25.57], [-1.94, 1.08, 25.42], [-0.07, 1.08, 25.27]], "relaxed_positions_A": [[-7.9, 2.3, 7.24], [-1.97, 3.84, 7.64], [-3.95, 1.14, 7.6], [-3.95, 5.49, 7.98], [-1.98, 3.76, 10.2], [-3.95, 5.4, 10.64], [-1.98, 2.62, 10.68], [-1.98, 1.5, 11.16], [0.0, 5.19, 13.27], [-1.98, 1.3, 13.78], [-3.95, 4.07, 13.78], [-3.95, 2.94, 14.29], [-1.98, 1.07, 16.39], [-3.95, 2.71, 16.9], [-1.98, 5.48, 16.9], [-1.98, 4.35, 17.41], [-7.87, 2.5, 19.52], [-1.96, 4.09, 20.01], [-3.89, 1.36, 19.98], [-3.84, 0.24, 20.48], [-2.0, 4.01, 22.79], [-3.98, 0.27, 23.11], [-1.89, 2.9, 23.29], [-1.77, 1.74, 23.7], [-3.95, 2.3, 7.24], [-5.93, 3.84, 7.64], [-7.9, 1.14, 7.6], [-7.9, 5.49, 7.98], [-5.93, 3.76, 10.2], [-7.9, 5.4, 10.64], [-5.93, 2.62, 10.68], [-5.93, 1.5, 11.16], [-3.95, 5.19, 13.27], [-5.93, 1.3, 13.78], [0.0, 4.07, 13.78], [-7.9, 2.94, 14.29], [-5.93, 1.07, 16.39], [0.0, 2.71, 16.9], [-5.93, 5.48, 16.9], [-5.93, 4.35, 17.41], [-3.94, 2.49, 19.5], [-5.88, 4.16, 20.0], [0.0, 1.35, 19.96], [-0.03, 0.2, 20.39], [-5.8, 4.18, 22.62], [-7.78, 0.11, 23.02], [-5.88, 2.96, 22.8], [-5.96, 1.75, 22.92], [-4.01, 3.87, 48.64], [-5.88, 3.87, 48.49], [-7.76, 3.87, 48.34], [-2.92, 3.87, 47.04], [-4.9, 1.11, 47.04], [-7.86, 2.49, 47.04], [-7.86, 5.26, 47.04], [-5.99, 5.11, 47.04], [-1.83, 5.4, 47.04], [-5.99, 2.63, 47.04], [-1.83, 2.35, 47.04], [-7.76, 3.87, 45.74], [-0.06, 1.11, 45.74], [-1.93, 1.11, 45.59], [-5.88, 3.87, 45.59], [-4.01, 3.87, 45.44], [-3.81, 1.11, 45.44], [-6.87, 1.11, 44.14], [-0.94, 3.87, 44.14], [-3.91, 5.26, 44.14], [-3.91, 2.49, 44.14], [-2.03, 2.35, 44.14], [-5.78, 2.63, 44.14], [-2.03, 5.4, 44.14], [-5.78, 5.11, 44.14], [-3.81, 1.11, 42.84], [-4.01, 3.87, 42.84], [-5.88, 3.87, 42.69], [-1.93, 1.11, 42.69], [-0.06, 1.11, 42.54], [-7.76, 3.87, 42.54], [-2.92, 3.87, 41.24], [-4.9, 1.11, 41.24], [-7.86, 2.49, 41.24], [-7.86, 5.26, 41.24], [-5.99, 5.11, 41.24], [-1.83, 5.4, 41.24], [-5.99, 2.63, 41.24], [-1.83, 2.35, 41.24], [-7.76, 3.87, 39.94], [-0.06, 1.11, 39.94], [-1.93, 1.11, 39.79], [-5.88, 3.87, 39.79], [-4.01, 3.87, 39.64], [-3.81, 1.11, 39.64], [-6.87, 1.11, 38.34], [-0.94, 3.87, 38.34], [-3.91, 5.26, 38.34], [-3.91, 2.49, 38.34], [-2.03, 2.35, 38.34], [-5.78, 2.63, 38.34], [-2.03, 5.4, 38.34], [-5.78, 5.11, 38.34], [-3.81, 1.11, 37.04], [-4.01, 3.87, 37.04], [-5.88, 3.87, 36.89], [-1.93, 1.11, 36.89], [-0.06, 1.11, 36.74], [-7.76, 3.87, 36.74], [-2.92, 3.87, 35.44], [-4.9, 1.11, 35.44], [-7.86, 2.49, 35.44], [-7.86, 5.26, 35.44], [-5.99, 5.11, 35.44], [-1.83, 5.4, 35.44], [-5.99, 2.63, 35.44], [-1.83, 2.35, 35.44], [-7.76, 3.87, 34.14], [-0.06, 1.11, 34.14], [-1.93, 1.11, 33.99], [-5.88, 3.87, 33.99], [-4.01, 3.87, 33.84], [-3.81, 1.11, 33.84], [-6.87, 1.11, 32.54], [-0.94, 3.87, 32.54], [-3.91, 5.26, 32.54], [-3.91, 2.49, 32.54], [-2.03, 2.35, 32.54], [-5.78, 2.63, 32.54], [-2.03, 5.4, 32.54], [-5.78, 5.11, 32.54], [-3.81, 1.11, 31.24], [-4.01, 3.87, 31.24], [-5.88, 3.87, 31.09], [-1.93, 1.11, 31.09], [-0.06, 1.11, 30.95], [-7.76, 3.87, 30.95], [-2.96, 3.88, 29.64], [-4.89, 1.1, 29.68], [-7.86, 2.49, 29.66], [-7.86, 5.25, 29.64], [-5.98, 5.09, 29.64], [-1.85, 5.41, 29.66], [-5.98, 2.62, 29.67], [-1.83, 2.36, 29.68], [-7.78, 3.86, 28.35], [-0.05, 1.11, 28.35], [-1.93, 1.14, 28.24], [-5.92, 3.82, 28.18], [-4.04, 3.82, 28.05], [-3.79, 1.13, 28.14], [-6.93, 1.02, 26.66], [-0.85, 4.0, 26.69], [-4.0, 5.25, 26.86], [-3.94, 2.45, 26.79], [-1.98, 2.43, 26.79], [-5.8, 2.49, 26.86], [-2.13, 5.37, 26.92], [-5.76, 5.11, 26.87], [-3.8, 1.06, 25.5], [-1.89, 0.91, 25.41], [-0.21, 0.07, 25.49]], "largest_force_eV_per_A": 0.175}, "notes_on_the_results": {"warnings": ["Alone, the slab of Co₃O₄ has states deep in its gap, as a face that isn't fully reconstructed does. Its bare levels, the dipole and the work may therefore be far from a real surface's, and so may the line-up where the crystals hardly bond."]}, "run_times": ["structure search with the learned potential PET-MAD and D3 (160 atoms): 453 s on 16 vCPUs (AMD EPYC).", "r²SCAN+rVV10 potentials and edges of a bulk crystal in our DFT code, 2 runs (4 to 14 atoms): 8 to 15 s each on 16 vCPUs (AMD EPYC).", "HSE06 band edges of a bulk crystal in our DFT code, 2 runs (4 to 14 atoms): 6 to 31 s each on 16 vCPUs (AMD EPYC).", "r²SCAN+rVV10 relaxation of a slab in our DFT code, 4 runs (48 to 160 atoms): 72 to 3,686 s each on 16 vCPUs (AMD EPYC, Intel Xeon).", "r²SCAN+rVV10 single point of a slab in our DFT code (160 atoms): 668 s on 60 vCPUs (Intel Xeon).", "r²SCAN+rVV10 single point of a slab in our DFT code, 2 runs (48 to 112 atoms): 43 to 987 s each on 16 vCPUs (Intel Xeon)."]}